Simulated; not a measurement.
{"formula": "Y(SeO3)Br", "space_group": "Pnma", "property": "Bader charges", "method": {"name": "r²SCAN, with Bader's analysis of the density", "program": "our DFT code", "known_error": "In our tests on over 100 crystals, our DFT code's and VASP's mean charges of an element differed by 0.01 e in the median, and by about 0.3 e at most, in perchlorates, where our DFT code's match a calculation with all the electrons."}, "notes": ["Sites are numbered by element in the order of the structure's list, and are given only where an element's atoms differ by 0.05 e or more.", "A Bader charge is not an oxidation state: in a salt it's usually smaller, and in an alloy it also counts how the atoms share the space.", "Our own script averages the atoms' charges, and gives any maximum of the density on a bond between two like atoms of a non-metal or metalloid to those atoms.", "The remaining notes are on the crystal's structure and ground state.", "The gap in r²SCAN is typically 20 to 30% too narrow, by our tests."], "structure": {"cell": {"a": 7.505, "b": 6.911, "c": 8.987}, "sites": [["Y", "4c", 0.1061, 0.25, 0.0285], ["Se", "4c", 0.2198, 0.25, 0.6329], ["Br", "4c", 0.4486, 0.25, 0.1774], ["O", "4c", 0.2545, 0.25, 0.817], ["O", "8d", 0.1351, 0.5728, 0.0715]], "relaxed_in": "r²SCAN", "starting_structure": "a guess, made by putting other elements into another crystal's structure, and relaxing or resizing it with learned potentials"}, "values": {"mean_charges_e": {"Y": 2.28, "Se": 2.13, "Br": -0.74, "O": -1.22}, "charges_of_unlike_sites_e": {"O1": -1.19, "O2": -1.24}, "mean_basin_volumes_Å3": {"Y": 13.0, "Se": 16.2, "Br": 39.0, "O": 16.1}}, "ground_state": {"method": "r²SCAN", "program": "our DFT code", "energy_above_hull_meV_per_atom": 0, "magnetic_order": "none"}, "run_times": {"this_property": ["Our DFT code, r²SCAN single point with Bader charges (24 atoms, 96 k-points): 20 s on 16 vCPUs (Intel Xeon)."]}}